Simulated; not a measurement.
{"material": "I-42m Cu₂CdSnTe₄(101) on Pnma BaH₂(100)", "family": "junctions of semiconductors and insulators", "design": {"substrate": "BaH2", "film": "Cu2CdSnTe4", "fit": 1}, "method": "One abrupt interface between two stoichiometric slabs in vacuum, at 0 K, with the film strained to the substrate. Indices are on the axes of each space group's standard setting. Each crystal was relaxed beforehand in r²SCAN+rVV10 in VASP. The learned potential PET-MAD ranked its faces and endings, and with D3 chose the arrangement, and but for magnetic metals and some other magnets set the film's thinning and inner displacements and each slab's far face, which DFT holds as they are. r²SCAN+rVV10 in our DFT code (PAW, 480 eV, dipole correction) relaxed up to 6 Å on each side of the interface, and the same atoms of each slab alone, for up to three pairs of endings. The values are those of the pair with the highest work of separation less the cost of its two cuts, which is the potential's less what the bare slabs gain in DFT. Band edges are those of the unstrained bulk crystals in HSE06, plus any spin–orbit shift from r²SCAN in VASP, lined up by the atoms' potentials in each slab's middle, and followed to the interface along any field there.", "check_against_measurements": {"summary": "The valence offsets were compared with published measurements on 103 pairs, whatever face was measured, and the conduction offsets on 40, many of them derived from measured gaps. They were 0.91 and 0.93 eV off (root mean square). Half of the valence offsets were within 0.38 eV, but 19 missed by over 1 eV, and the worst by 3.9 eV. Sorted afterwards, those with a face that is said to be made neutral by a partly filled plane, or with a warning of a field, did no better than predicting no change, and those with a gap of over 6 eV were about 1.2 eV off. The work and the dipole are unchecked. About a fifth of the library was added after this comparison: most of its magnets, ordered alloys and semimetals, every crystal of over 24 atoms, and those with Pr, Nd or a noble gas.", "properties": {"valence offset": {"bar": "missed, with a mean error in a change of 0.92 eV, against a bar of 0.35 and 1.76 for predicting no change", "least_change_taken_as_resolved": "0.95 eV"}, "conduction offset": {"bar": "missed, with a mean error in a change of 0.70 eV, against a bar of 0.35 and 1.42 for predicting no change", "least_change_taken_as_resolved": "0.95 eV"}}}, "known_limit": "Our DFT code often warns that a k-mesh, which is shifted off Γ, lacks the crystal's symmetry. For 107 bulk crystals with that warning, the HSE06 gaps were within 0.1 eV of VASP's. Its effect on the slabs is untested.", "warnings": ["Spin–orbit coupling may close or invert Cu₂CdSnTe₄'s gap, which these edges don't allow for, so they may be out by a few tenths of an eV.", "Nothing tests how far the two crystals would react in time, or whether this interface could be grown. Other faces, endings or oxygen contents can give very different values."], "caution": "Some of these results are doubtful; see the notes after them.", "substrate": {"formula": "BaH2", "space_group": "Pnma", "lattice_lengths_A": [6.746, 4.127, 7.827], "face": "(100)", "cells_in_the_ending": 1, "outer_planes_before_relaxing": "H, H at 0.8 Å, Ba₂ at 1.5 Å, H at 2.2 Å", "on_the_relaxed_bare_face": "each element's outermost atom lies at a depth of 0.0 Å for H and 0.9 Å for Ba", "hse06_gap_eV": 3.88, "r2scan_rvv10_gap_without_spin_orbit_coupling_eV": 3.29, "spin_orbit_coupling_included": true, "bare_ionisation_energy_eV": 5.57, "bare_electron_affinity_eV": 1.69}, "film": {"formula": "Cu2CdSnTe4", "space_group": "I-42m", "lattice_lengths_A": [6.214, 6.214, 12.35], "face": "(101)", "cells_in_the_ending": 1, "outer_planes_before_relaxing": "Cu, Te at 0.8 Å, Cd at 1.4 Å, Te at 2.0 Å", "on_the_relaxed_bare_face": "each element's outermost atom lies at a depth of 0.0 Å for Te, 0.9 Å for Cu, 1.6 Å for Cd and 4.0 Å for Sn", "note": "The lattice lengths are the unstrained crystal's, and the bare levels the strained film's.", "hse06_gap_eV": 0.51, "r2scan_rvv10_gap_without_spin_orbit_coupling_eV": 0.17, "spin_orbit_coupling_included": true, "bare_ionisation_energy_eV": 5.22, "bare_electron_affinity_eV": 4.71}, "fit": "3 cells of Cu₂CdSnTe₄(101) on 4 of BaH₂(100), with [11-1] along [001], in 129.2 Å² and 240 atoms; the film is strained by +3.3% and −2.9% in the plane and +0.2% along its normal", "values": {"valence_offset_eV": 1.5, "conduction_offset_eV": -1.87, "work_of_separation_J_per_m2": 1.01, "shortest_distance_across_A": 1.56, "interface_dipole_eV": 1.14, "alignment": "straddling (type I), with the lower conduction edge in Cu₂CdSnTe₄ and the higher valence edge in Cu₂CdSnTe₄"}, "standard_errors": {"work_of_separation_J_per_m2": 0.08, "valence_offset_eV": 0.3, "conduction_offset_eV": 0.3, "interface_dipole_eV": 0.32, "shortest_distance_across_A": 0.1}, "definitions": {"valence_offset_eV": "The film's valence edge less the substrate's.", "conduction_offset_eV": "The film's conduction edge less the substrate's.", "work_of_separation_J_per_m2": "The energy to part the interface into two relaxed slabs, with the film still strained.", "shortest_distance_across_A": "The shortest distance between an atom of the substrate and one of the film.", "interface_dipole_eV": "How far joining raises the film's levels against the substrate's, from where a common vacuum level puts them.", "standard_errors": "Rough allowances for tied endings, a field in a slab, charge in r²SCAN's bands or a semimetal's gap on the k-mesh. They aren't statistical, and leave out the method's own error."}, "search": ["the learned potential PET-MAD, with D3's dispersion, relaxed 32 placings of 2 pairs of endings, and has a work of separation of 1.02 J/m² for this one", "BaH₂ ends, before relaxing and in one cell of its face, in H, H at 0.8 Å, Ba₂ at 1.5 Å, H at 2.2 Å", "Cu₂CdSnTe₄ ends, before relaxing and in one cell of its face, in Cu, Te at 0.8 Å, Cd at 1.4 Å, Te at 2.0 Å"], "other_endings": ["in the same DFT with Cu₂CdSnTe₄ ending in Te, Sn at 0.6 Å, Te at 1.2 Å, Cu at 2.0 Å, which ranks 0.16 J/m² behind: valence offset +0.90 eV, conduction offset −2.47 eV, dipole +0.49 eV and work of separation 0.85 J/m², with a bare ionisation energy of 5.17 eV for Cu₂CdSnTe₄ and Sn–H nearest across (its joined cell's furthest atom, of H, moved 2.65 Å; less sure, for next to no gap in the joined cell, a rearranged joined cell and the start of a reaction or of mixing)", "another pair of endings ties with the first, in this ranking or in the potential's alone, so its values could have come first"], "bonding": "shortest distance across 1.56 Å (Cu–H, the film's atom first); contacts within 1.17 times their covalent radii and 0.7 Å of both atoms' shortest: Cu–H 2.3 per nm² at 1.56–1.63 Å, Cd–H 2.3 per nm² at 1.80–1.91 Å, Te–Ba 5.4 per nm² at 3.41–3.75 Å", "structure": {"cell_A": [[0.0, 7.827, 0.0], [-16.509, 0.0, 0.0], [0.0, 0.0, 56.0]], "symbols": "H H Ba Ba H H H H Ba Ba H H H H Ba Ba H H H H Ba Ba H H H H Ba Ba H H H H Ba Ba H H H H Ba Ba H H H H Ba Ba H H H H Ba Ba H H H H Ba Ba H H H H Ba Ba H H H H Ba Ba H H H H Ba Ba H H H H Ba Ba H H H H Ba Ba H H H H Ba Ba H H H H Ba Ba H H H H Ba Ba H H H H Ba Ba H H H H Ba Ba H H H H Ba Ba H H H H Ba Ba H H H H Ba Ba H H H H Ba Ba H H Te Sn Te Cu Te Cd Te Cu Te Sn Te Cu Te Cd Te Cu Te Sn Te Cu Te Cd Te Cu Te Sn Te Cu Te Cd Te Cu Te Sn Te Cu Te Cd Te Cu Te Sn Te Cu Te Cd Te Cu Te Sn Te Cu Te Cd Te Cu Te Sn Te Cu Te Cd Te Cu Te Sn Te Cu Te Cd Te Cu Te Sn Te Cu Te Cd Te Cu Te Sn Te Cu Te Cd Te Cu Te Sn Te Cu Te Cd Te Cu", "substrate_atoms": 144, "positions_from_the_learned_potential_A": [[-9.28, 5.33, 7.39], [-9.28, 0.62, 7.73], [-11.34, 6.83, 8.32], [-9.28, 3.04, 8.66], [-11.35, 4.38, 9.3], [-11.35, 1.41, 9.96], [-9.29, 6.38, 10.44], [-9.28, 3.36, 11.24], [-11.35, 4.82, 11.87], [-9.29, 0.87, 11.96], [-11.35, 7.28, 12.64], [-11.35, 2.49, 13.42], [-9.29, 5.34, 13.82], [-9.29, 0.55, 14.6], [-11.35, 6.93, 15.24], [-9.29, 3.02, 15.37], [-11.35, 4.46, 16.01], [-11.35, 1.43, 16.79], [-9.29, 6.4, 17.19], [-9.29, 3.36, 17.97], [-11.35, 4.81, 18.61], [-9.29, 0.89, 18.75], [-11.35, 7.28, 19.38], [-11.35, 2.49, 20.17], [-9.29, 5.34, 20.56], [-9.29, 0.55, 21.35], [-11.35, 6.92, 21.95], [-9.26, 3.03, 22.04], [-11.37, 4.41, 22.6], [-11.41, 1.41, 23.64], [-9.48, 6.35, 23.87], [-9.29, 3.36, 24.55], [-11.33, 4.76, 25.17], [-9.12, 0.9, 25.35], [-11.07, 7.25, 26.12], [-9.53, 4.03, 27.01], [-5.15, 5.33, 7.39], [-5.15, 0.62, 7.73], [-7.22, 6.83, 8.32], [-5.16, 3.04, 8.66], [-7.22, 4.38, 9.3], [-7.22, 1.41, 9.96], [-5.16, 6.38, 10.44], [-5.16, 3.36, 11.24], [-7.22, 4.82, 11.87], [-5.16, 0.87, 11.96], [-7.22, 7.28, 12.64], [-7.22, 2.49, 13.42], [-5.16, 5.34, 13.82], [-5.16, 0.55, 14.6], [-7.22, 6.93, 15.24], [-5.16, 3.02, 15.37], [-7.22, 4.46, 16.01], [-7.22, 1.43, 16.79], [-5.16, 6.4, 17.19], [-5.16, 3.36, 17.97], [-7.22, 4.81, 18.61], [-5.16, 0.89, 18.75], [-7.22, 7.28, 19.38], [-7.22, 2.49, 20.17], [-5.16, 5.34, 20.56], [-5.16, 0.55, 21.35], [-7.22, 6.93, 22.09], [-5.2, 3.08, 22.1], [-7.29, 4.47, 22.76], [-7.21, 1.61, 23.35], [-5.15, 6.08, 23.77], [-5.22, 3.36, 24.73], [-7.31, 4.82, 25.42], [-5.21, 0.83, 25.32], [-7.21, 7.29, 24.7], [-7.23, 2.42, 26.25], [-1.03, 5.33, 7.39], [-1.03, 0.62, 7.73], [-3.09, 6.83, 8.32], [-1.03, 3.04, 8.66], [-3.09, 4.38, 9.3], [-3.09, 1.41, 9.96], [-1.03, 6.38, 10.44], [-1.03, 3.36, 11.24], [-3.09, 4.82, 11.87], [-1.03, 0.87, 11.96], [-3.1, 7.28, 12.64], [-3.1, 2.49, 13.42], [-1.03, 5.34, 13.82], [-1.03, 0.55, 14.6], [-3.1, 6.93, 15.24], [-1.03, 3.02, 15.37], [-3.1, 4.46, 16.01], [-3.1, 1.43, 16.79], [-1.03, 6.4, 17.19], [-1.03, 3.36, 17.97], [-3.1, 4.81, 18.61], [-1.03, 0.89, 18.75], [-3.1, 7.28, 19.38], [-3.1, 2.49, 20.17], [-1.03, 5.34, 20.56], [-1.03, 0.55, 21.35], [-3.12, 6.95, 22.06], [-1.02, 3.04, 22.1], [-3.08, 4.44, 22.55], [-3.14, 1.66, 23.46], [-1.02, 6.1, 23.84], [-1.04, 3.22, 24.66], [-3.13, 4.75, 25.12], [-1.02, 0.69, 25.35], [-3.13, 7.26, 24.98], [-3.37, 6.16, 27.52], [-13.41, 5.33, 7.39], [-13.41, 0.62, 7.73], [-15.47, 6.83, 8.32], [-13.41, 3.04, 8.66], [-15.48, 4.38, 9.3], [-15.48, 1.41, 9.96], [-13.41, 6.38, 10.44], [-13.41, 3.36, 11.24], [-15.47, 4.82, 11.87], [-13.41, 0.87, 11.96], [-15.48, 7.28, 12.64], [-15.48, 2.49, 13.42], [-13.41, 5.34, 13.82], [-13.41, 0.55, 14.6], [-15.48, 6.93, 15.24], [-13.41, 3.02, 15.37], [-15.48, 4.46, 16.01], [-15.48, 1.43, 16.79], [-13.41, 6.4, 17.19], [-13.41, 3.36, 17.97], [-15.48, 4.81, 18.61], [-13.41, 0.89, 18.75], [-15.48, 7.28, 19.38], [-15.48, 2.49, 20.17], [-13.41, 5.34, 20.56], [-13.41, 0.55, 21.35], [-15.46, 6.87, 22.1], [-13.44, 2.96, 22.17], [-15.43, 4.4, 22.92], [-15.46, 1.38, 23.55], [-13.21, 6.43, 23.89], [-13.45, 3.23, 24.83], [-15.59, 4.55, 25.62], [-13.45, 0.67, 25.6], [-15.48, 7.07, 25.47], [-15.44, 1.8, 26.91], [-15.41, 3.73, 48.61], [-15.42, 6.18, 47.54], [-1.01, 0.14, 47.76], [-0.22, 2.42, 46.78], [-13.26, 6.39, 45.85], [-1.87, 6.58, 45.4], [-15.21, 2.78, 44.7], [-14.55, 5.19, 43.94], [-0.18, 6.38, 43.12], [-16.21, 1.29, 42.57], [-12.95, 5.43, 41.93], [-1.34, 5.22, 41.15], [-3.5, 6.37, 40.36], [-14.01, 3.9, 39.79], [-16.28, 5.44, 39.12], [-15.66, 0.01, 38.37], [-12.29, 3.8, 37.55], [-0.81, 3.92, 37.0], [-3.05, 5.46, 36.37], [-2.45, 0.03, 35.58], [-15.62, 3.79, 34.8], [-15.12, 6.53, 34.23], [-0.88, 0.25, 33.56], [-0.26, 2.65, 32.8], [-13.41, 6.46, 31.98], [-1.86, 6.56, 31.42], [-15.18, 2.89, 30.8], [-14.6, 5.29, 30.02], [-0.17, 6.58, 29.11], [-10.47, 4.07, 28.55], [-13.07, 5.24, 27.98], [-2.14, 5.3, 28.13], [-4.41, 1.12, 48.61], [-4.41, 3.57, 47.54], [-6.52, 5.36, 47.76], [-5.72, 7.64, 46.78], [-2.25, 3.78, 45.85], [-7.37, 3.97, 45.4], [-4.2, 0.18, 44.7], [-3.54, 2.58, 43.94], [-5.68, 3.77, 43.12], [-5.2, 6.51, 42.57], [-1.94, 2.82, 41.93], [-6.85, 2.61, 41.15], [-9.0, 3.76, 40.36], [-3.0, 1.29, 39.79], [-5.27, 2.83, 39.12], [-4.66, 5.23, 38.37], [-1.29, 1.19, 37.55], [-6.31, 1.31, 37.0], [-8.56, 2.85, 36.37], [-7.96, 5.24, 35.58], [-4.61, 1.18, 34.8], [-4.11, 3.93, 34.23], [-6.38, 5.47, 33.56], [-5.77, 0.04, 32.8], [-2.38, 3.83, 31.97], [-7.45, 3.9, 31.5], [-4.15, 0.2, 30.82], [-3.53, 2.58, 30.06], [-5.77, 3.62, 29.28], [-16.26, 1.62, 28.58], [-2.28, 2.75, 27.81], [-6.99, 2.06, 27.76], [-9.91, 6.34, 48.61], [-9.92, 0.96, 47.54], [-12.02, 2.75, 47.76], [-11.22, 5.03, 46.78], [-7.76, 1.17, 45.85], [-12.88, 1.36, 45.4], [-9.7, 5.39, 44.7], [-9.04, 7.8, 43.94], [-11.18, 1.17, 43.12], [-10.7, 3.9, 42.57], [-7.45, 0.21, 41.93], [-12.35, 0.0, 41.15], [-14.5, 1.15, 40.36], [-8.5, 6.51, 39.79], [-10.78, 0.22, 39.12], [-10.16, 2.62, 38.37], [-6.79, 6.41, 37.55], [-11.82, 6.53, 37.0], [-14.06, 0.24, 36.37], [-13.46, 2.64, 35.58], [-10.11, 6.4, 34.8], [-9.62, 1.32, 34.23], [-11.89, 2.86, 33.56], [-11.27, 5.26, 32.8], [-7.92, 1.17, 31.99], [-12.88, 1.35, 31.4], [-9.68, 5.44, 30.83], [-8.99, 7.8, 29.95], [-11.07, 1.31, 29.16], [-4.85, 6.28, 28.73], [-7.35, 7.38, 27.99], [-11.51, 7.2, 27.65]], "relaxed_positions_A": [[-9.28, 5.33, 7.39], [-9.28, 0.62, 7.73], [-11.34, 6.83, 8.32], [-9.28, 3.04, 8.66], [-11.35, 4.38, 9.3], [-11.35, 1.41, 9.96], [-9.29, 6.38, 10.44], [-9.28, 3.36, 11.24], [-11.35, 4.82, 11.87], [-9.29, 0.87, 11.96], [-11.35, 7.28, 12.64], [-11.35, 2.49, 13.42], [-9.29, 5.34, 13.82], [-9.29, 0.55, 14.6], [-11.35, 6.93, 15.24], [-9.29, 3.02, 15.37], [-11.35, 4.46, 16.01], [-11.35, 1.43, 16.79], [-9.29, 6.4, 17.19], [-9.29, 3.36, 17.97], [-11.35, 4.81, 18.61], [-9.29, 0.89, 18.75], [-11.35, 7.28, 19.38], [-11.35, 2.49, 20.17], [-9.29, 5.34, 20.56], [-9.29, 0.55, 21.35], [-11.35, 6.93, 21.93], [-9.26, 3.05, 22.0], [-11.38, 4.44, 22.59], [-11.4, 1.42, 23.67], [-9.49, 6.35, 23.91], [-9.27, 3.39, 24.55], [-11.33, 4.76, 25.13], [-9.1, 0.93, 25.29], [-11.07, 7.27, 26.19], [-9.56, 3.82, 27.06], [-5.15, 5.33, 7.39], [-5.15, 0.62, 7.73], [-7.22, 6.83, 8.32], [-5.16, 3.04, 8.66], [-7.22, 4.38, 9.3], [-7.22, 1.41, 9.96], [-5.16, 6.38, 10.44], [-5.16, 3.36, 11.24], [-7.22, 4.82, 11.87], [-5.16, 0.87, 11.96], [-7.22, 7.28, 12.64], [-7.22, 2.49, 13.42], [-5.16, 5.34, 13.82], [-5.16, 0.55, 14.6], [-7.22, 6.93, 15.24], [-5.16, 3.02, 15.37], [-7.22, 4.46, 16.01], [-7.22, 1.43, 16.79], [-5.16, 6.4, 17.19], [-5.16, 3.36, 17.97], [-7.22, 4.81, 18.61], [-5.16, 0.89, 18.75], [-7.22, 7.28, 19.38], [-7.22, 2.49, 20.17], [-5.16, 5.34, 20.56], [-5.16, 0.55, 21.35], [-7.22, 6.96, 22.04], [-5.19, 3.09, 22.06], [-7.27, 4.49, 22.72], [-7.2, 1.65, 23.38], [-5.13, 6.12, 23.83], [-5.19, 3.37, 24.72], [-7.29, 4.85, 25.32], [-5.19, 0.82, 25.27], [-7.2, 7.32, 24.68], [-7.16, 2.45, 26.24], [-1.03, 5.33, 7.39], [-1.03, 0.62, 7.73], [-3.09, 6.83, 8.32], [-1.03, 3.04, 8.66], [-3.09, 4.38, 9.3], [-3.09, 1.41, 9.96], [-1.03, 6.38, 10.44], [-1.03, 3.36, 11.24], [-3.09, 4.82, 11.87], [-1.03, 0.87, 11.96], [-3.1, 7.28, 12.64], [-3.1, 2.49, 13.42], [-1.03, 5.34, 13.82], [-1.03, 0.55, 14.6], [-3.1, 6.93, 15.24], [-1.03, 3.02, 15.37], [-3.1, 4.46, 16.01], [-3.1, 1.43, 16.79], [-1.03, 6.4, 17.19], [-1.03, 3.36, 17.97], [-3.1, 4.81, 18.61], [-1.03, 0.89, 18.75], [-3.1, 7.28, 19.38], [-3.1, 2.49, 20.17], [-1.03, 5.34, 20.56], [-1.03, 0.55, 21.35], [-3.1, 6.96, 22.01], [-1.02, 3.05, 22.05], [-3.07, 4.46, 22.56], [-3.09, 1.64, 23.49], [-0.97, 6.12, 23.86], [-1.01, 3.23, 24.66], [-3.1, 4.75, 25.1], [-1.01, 0.71, 25.26], [-3.11, 7.25, 25.04], [-3.47, 6.05, 27.62], [-13.41, 5.33, 7.39], [-13.41, 0.62, 7.73], [-15.47, 6.83, 8.32], [-13.41, 3.04, 8.66], [-15.48, 4.38, 9.3], [-15.48, 1.41, 9.96], [-13.41, 6.38, 10.44], [-13.41, 3.36, 11.24], [-15.47, 4.82, 11.87], [-13.41, 0.87, 11.96], [-15.48, 7.28, 12.64], [-15.48, 2.49, 13.42], [-13.41, 5.34, 13.82], [-13.41, 0.55, 14.6], [-15.48, 6.93, 15.24], [-13.41, 3.02, 15.37], [-15.48, 4.46, 16.01], [-15.48, 1.43, 16.79], [-13.41, 6.4, 17.19], [-13.41, 3.36, 17.97], [-15.48, 4.81, 18.61], [-13.41, 0.89, 18.75], [-15.48, 7.28, 19.38], [-15.48, 2.49, 20.17], [-13.41, 5.34, 20.56], [-13.41, 0.55, 21.35], [-15.45, 6.87, 22.03], [-13.42, 2.97, 22.12], [-15.42, 4.41, 22.87], [-15.41, 1.38, 23.58], [-13.26, 6.37, 23.94], [-13.43, 3.22, 24.79], [-15.52, 4.57, 25.49], [-13.44, 0.69, 25.56], [-15.49, 7.08, 25.57], [-15.43, 1.77, 26.97], [-15.44, 3.69, 48.65], [-15.45, 6.14, 47.58], [-1.04, 0.1, 47.8], [-0.25, 2.38, 46.81], [-13.29, 6.34, 45.89], [-1.9, 6.54, 45.44], [-15.23, 2.74, 44.74], [-14.58, 5.15, 43.98], [-0.2, 6.34, 43.15], [-16.24, 1.24, 42.6], [-12.98, 5.39, 41.96], [-1.37, 5.17, 41.18], [-3.53, 6.33, 40.39], [-14.04, 3.86, 39.83], [-16.31, 5.4, 39.16], [-15.69, -0.03, 38.4], [-12.32, 3.76, 37.59], [-0.84, 3.88, 37.04], [-3.08, 5.41, 36.4], [-2.48, -0.02, 35.62], [-15.64, 3.74, 34.83], [-15.15, 6.49, 34.27], [-0.91, 0.2, 33.59], [-0.29, 2.6, 32.84], [-13.44, 6.41, 32.02], [-1.9, 6.53, 31.46], [-15.21, 2.84, 30.84], [-14.63, 5.26, 30.06], [-0.23, 6.51, 29.18], [-10.54, 3.98, 28.57], [-13.09, 5.18, 28.02], [-2.24, 5.21, 28.27], [-4.44, 1.08, 48.65], [-4.44, 3.53, 47.58], [-6.55, 5.32, 47.8], [-5.75, 7.6, 46.81], [-2.28, 3.73, 45.89], [-7.4, 3.93, 45.44], [-4.23, 0.13, 44.74], [-3.57, 2.54, 43.98], [-5.71, 3.73, 43.15], [-5.23, 6.46, 42.6], [-1.97, 2.78, 41.96], [-6.87, 2.56, 41.18], [-9.03, 3.72, 40.39], [-3.03, 1.25, 39.83], [-5.3, 2.79, 39.16], [-4.68, 5.19, 38.4], [-1.31, 1.15, 37.59], [-6.34, 1.27, 37.04], [-8.59, 2.8, 36.4], [-7.98, 5.2, 35.62], [-4.64, 1.13, 34.83], [-4.14, 3.88, 34.27], [-6.41, 5.42, 33.59], [-5.8, -0.01, 32.84], [-2.4, 3.8, 32.03], [-7.49, 3.85, 31.54], [-4.16, 0.2, 30.88], [-3.54, 2.58, 30.1], [-5.78, 3.59, 29.35], [-16.29, 1.59, 28.58], [-2.31, 2.68, 27.84], [-6.97, 2.08, 27.74], [-9.94, 6.3, 48.65], [-9.94, 0.92, 47.58], [-12.05, 2.71, 47.8], [-11.25, 4.99, 46.81], [-7.79, 1.12, 45.89], [-12.9, 1.32, 45.44], [-9.73, 5.35, 44.74], [-9.07, 7.76, 43.98], [-11.21, 1.12, 43.15], [-10.73, 3.85, 42.6], [-7.47, 0.17, 41.96], [-12.38, -0.04, 41.18], [-14.53, 1.11, 40.39], [-8.53, 6.46, 39.83], [-10.8, 0.18, 39.16], [-10.19, 2.58, 38.4], [-6.82, 6.37, 37.59], [-11.84, 6.49, 37.04], [-14.09, 0.2, 36.4], [-13.49, 2.59, 35.62], [-10.14, 6.35, 34.83], [-9.64, 1.27, 34.27], [-11.91, 2.81, 33.59], [-11.3, 5.21, 32.84], [-7.94, 1.12, 32.04], [-12.93, 1.31, 31.44], [-9.71, 5.37, 30.85], [-9.0, 7.72, 30.03], [-11.11, 1.2, 29.27], [-4.95, 6.3, 28.8], [-7.41, 7.4, 28.02], [-11.56, 7.15, 27.68]], "largest_force_eV_per_A": 0.047}, "notes_on_the_results": {"warnings": ["The joined cell has rearranged, moving an atom of H in BaH₂ by 3.7 Å and an atom of Cu in Cu₂CdSnTe₄ by 1.3 Å, and another search could end elsewhere.", "The crystals have begun to react or mix, and the values include that. These atoms have lost at least half of their shortest bonds to their own crystal, and are bonded to the other: 1 H of BaH₂ (from Ba to Cu).", "Alone, the slab of Cu₂CdSnTe₄ has rearranged, moving an atom of Cu by 1.3 Å. Its bare levels are that slab's, and the work is measured against it."]}, "run_times": ["structure search with the learned potential PET-MAD and D3 (240 atoms): 700 s on 16 vCPUs (AMD EPYC).", "r²SCAN+rVV10 potentials and edges of a bulk crystal in our DFT code, 2 runs (8 to 12 atoms): 6 to 8 s each on 16 vCPUs (AMD EPYC).", "HSE06 band edges of a bulk crystal in our DFT code, 2 runs (8 to 12 atoms): 14 to 22 s each on 16 vCPUs (Intel Xeon).", "r²SCAN+rVV10 relaxation of a slab in our DFT code, 5 runs (96 to 240 atoms): 177 to 2,048 s each on 16 vCPUs (Intel Xeon).", "r²SCAN+rVV10 single point of a slab in our DFT code, 5 runs (96 to 240 atoms): 89 to 1,756 s each on 16 vCPUs (Intel Xeon)."]}